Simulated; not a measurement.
{"material": "I4/mmm Bi₂O₂Se(101) on Fm-3m MgSe(100)", "family": "junctions of semiconductors and insulators", "design": {"substrate": "MgSe", "film": "Bi2O2Se", "fit": 1}, "method": "One abrupt interface between two stoichiometric slabs in vacuum, at 0 K, with the film strained to the substrate. Indices are on the axes of each space group's standard setting. Each crystal was relaxed beforehand in r²SCAN+rVV10 in VASP. The learned potential PET-MAD ranked its faces and endings, and with D3 chose the arrangement, and but for magnetic metals and some other magnets set the film's thinning and inner displacements and each slab's far face, which DFT holds as they are. r²SCAN+rVV10 in our DFT code (PAW, 480 eV, dipole correction) relaxed up to 6 Å on each side of the interface, and the same atoms of each slab alone, for up to three pairs of endings. The values are those of the pair with the highest work of separation less the cost of its two cuts, which is the potential's less what the bare slabs gain in DFT. Band edges are those of the unstrained bulk crystals in HSE06, plus any spin–orbit shift, lined up by the atoms' potentials in each slab's middle, and followed to the interface along any field there. The spin–orbit shifts of Bi₂O₂Se are HSE06's own, on that build. They're how far the whole zone's edges move, against the mean potential, when the coupling is turned on. The spin–orbit shifts of MgSe are from r²SCAN in VASP.", "check_against_measurements": {"summary": "The valence offsets were compared with published measurements on 103 pairs, whatever face was measured, and the conduction offsets on 40, many of them derived from measured gaps. They were 0.91 and 0.93 eV off (root mean square). Half of the valence offsets were within 0.38 eV, but 19 missed by over 1 eV, and the worst by 3.9 eV. Sorted afterwards, those with a face that is said to be made neutral by a partly filled plane, or with a warning of a field, did no better than predicting no change, and those with a gap of over 6 eV were about 1.2 eV off. The work and the dipole are unchecked. About a fifth of the library was added after this comparison: most of its magnets, ordered alloys and semimetals, every crystal of over 24 atoms, and those with Pr, Nd or a noble gas.", "properties": {"valence offset": {"bar": "missed, with a mean error in a change of 0.92 eV, against a bar of 0.35 and 1.76 for predicting no change", "least_change_taken_as_resolved": "0.95 eV"}, "conduction offset": {"bar": "missed, with a mean error in a change of 0.70 eV, against a bar of 0.35 and 1.42 for predicting no change", "least_change_taken_as_resolved": "0.95 eV"}}}, "known_limit": "Our DFT code often warns that a k-mesh, which is shifted off Γ, lacks the crystal's symmetry. For 107 bulk crystals with that warning, the HSE06 gaps were within 0.1 eV of VASP's. Its effect on the slabs is untested.", "warnings": ["Nothing tests how far the two crystals would react in time, or whether this interface could be grown. Other faces, endings or oxygen contents can give very different values."], "caution": "Some of these results are doubtful; see the notes after them.", "substrate": {"formula": "MgSe", "space_group": "Fm-3m", "lattice_lengths_A": [5.451, 5.451, 5.451], "face": "(100)", "cells_in_the_ending": 1, "outer_planes_before_relaxing": "MgSe, MgSe at 2.7 Å", "on_the_relaxed_bare_face": "each element's outermost atom lies at a depth of 0.0 Å for Se and 0.2 Å for Mg", "hse06_gap_eV": 2.54, "r2scan_rvv10_gap_without_spin_orbit_coupling_eV": 2.47, "spin_orbit_coupling_included": true, "bare_ionisation_energy_eV": 5.5, "bare_electron_affinity_eV": 2.96}, "film": {"formula": "Bi2O2Se", "space_group": "I4/mmm", "lattice_lengths_A": [3.884, 3.884, 12.224], "face": "(101)", "cells_in_the_ending": 1, "outer_planes_before_relaxing": "Bi, O at 0.4 Å, Se at 1.3 Å, O at 2.2 Å", "on_the_relaxed_bare_face": "each element's outermost atom lies at a depth of 0.0 Å for Bi, 0.2 Å for O and 1.0 Å for Se", "note": "The lattice lengths are the unstrained crystal's, and the bare levels the strained film's.", "hse06_gap_eV": 0.86, "r2scan_rvv10_gap_without_spin_orbit_coupling_eV": 0.85, "spin_orbit_coupling_included": true, "bare_ionisation_energy_eV": 4.81, "bare_electron_affinity_eV": 3.95}, "fit": "3 cells of Bi₂O₂Se(101) on 5 of MgSe(100), with [13-1] along [01-3], in 74.3 Å² and 160 atoms; the film is strained by +4.6% and −5.0% in the plane and +0.3% along its normal", "values": {"valence_offset_eV": -0.16, "conduction_offset_eV": -1.84, "work_of_separation_J_per_m2": 0.49, "shortest_distance_across_A": 2.02, "interface_dipole_eV": -0.85, "alignment": "staggered (type II), with the lower conduction edge in Bi₂O₂Se and the higher valence edge in MgSe"}, "standard_errors": {}, "definitions": {"valence_offset_eV": "The film's valence edge less the substrate's.", "conduction_offset_eV": "The film's conduction edge less the substrate's.", "work_of_separation_J_per_m2": "The energy to part the interface into two relaxed slabs, with the film still strained.", "shortest_distance_across_A": "The shortest distance between an atom of the substrate and one of the film.", "interface_dipole_eV": "How far joining raises the film's levels against the substrate's, from where a common vacuum level puts them."}, "search": ["the learned potential PET-MAD, with D3's dispersion, relaxed 32 placings, and has a work of separation of 0.53 J/m² for this one", "MgSe ends, before relaxing and in one cell of its face, in MgSe, MgSe at 2.7 Å", "Bi₂O₂Se ends, before relaxing and in one cell of its face, in Bi, O at 0.4 Å, Se at 1.3 Å, O at 2.2 Å"], "other_endings": [], "bonding": "shortest distance across 2.02 Å (O–Mg, the film's atom first); contacts within 1.17 times their covalent radii and 0.7 Å of both atoms' shortest: O–Mg 2.7 per nm² at 2.02–2.03 Å, Bi–Se 4.0 per nm² at 2.92–3.11 Å", "structure": {"cell_A": [[3.854, 7.709, 0.0], [-7.709, 3.854, 0.0], [0.0, 0.0, 53.76]], "symbols": "Mg Se Mg Se Mg Se Mg Se Mg Se Mg Se Mg Se Mg Se Mg Se Mg Se Mg Se Mg Se Mg Se Mg Se Mg Se Mg Se Mg Se Mg Se Mg Se Mg Se Mg Se Mg Se Mg Se Mg Se Mg Se Mg Se Mg Se Mg Se Mg Se Mg Se Mg Se Mg Se Mg Se Mg Se Mg Se Bi O Se O Bi Bi O Se O Bi Bi O Se O Bi Bi O Se O Bi Bi O Se O Bi Bi O Se O Bi Bi O Se O Bi Bi O Se O Bi Bi O Se O Bi Bi O Se O Bi Bi O Se O Bi Bi O Se O Bi Bi O Se O Bi Bi O Se O Bi Bi O Se O Bi Bi O Se O Bi Bi O Se O Bi Bi O Se O Bi", "substrate_atoms": 70, "positions_from_the_learned_potential_A": [[-3.85, 7.71, 7.09], [-1.92, 5.77, 6.88], [-1.93, 5.78, 9.62], [-3.86, 7.71, 9.72], [-3.85, 7.71, 12.41], [-1.93, 5.78, 12.41], [-1.93, 5.78, 15.14], [-3.85, 7.71, 15.14], [-3.85, 7.71, 17.86], [-1.93, 5.78, 17.86], [-1.87, 5.74, 20.57], [-3.86, 7.69, 20.53], [-3.9, 3.83, 23.1], [-1.92, 5.81, 23.33], [-3.85, 11.56, 7.09], [-1.92, 9.63, 6.88], [-1.93, 9.64, 9.62], [3.85, 7.71, 9.72], [-3.85, 11.56, 12.41], [-1.93, 9.64, 12.41], [-1.93, 9.64, 15.14], [-3.85, 11.56, 15.14], [-3.85, 11.56, 17.86], [-1.93, 9.64, 17.86], [-1.98, 9.68, 20.63], [3.84, 7.69, 20.62], [-3.84, 7.76, 23.05], [-1.92, 9.6, 23.42], [0.01, 3.85, 7.09], [-5.78, 5.77, 6.88], [-5.78, 5.78, 9.62], [-0.0, 3.85, 9.72], [0.0, 3.85, 12.41], [-5.78, 5.78, 12.41], [-5.78, 5.78, 15.14], [0.0, 3.85, 15.14], [0.0, 3.85, 17.86], [-5.78, 5.78, 17.86], [-5.87, 5.79, 20.68], [0.02, 3.87, 20.56], [-7.4, 3.96, 24.02], [-5.66, 5.83, 23.51], [0.01, 7.71, 7.09], [1.93, 5.77, 6.88], [1.93, 5.78, 9.62], [-0.0, 7.71, 9.72], [0.0, 7.71, 12.41], [1.93, 5.78, 12.41], [1.93, 5.78, 15.14], [0.0, 7.71, 15.14], [0.0, 7.71, 17.86], [1.93, 5.78, 17.86], [1.91, 5.78, 20.63], [-0.0, 7.74, 20.57], [-0.13, 4.0, 24.28], [1.86, 5.76, 23.44], [-3.85, 3.85, 7.09], [-1.92, 1.92, 6.88], [-1.93, 1.93, 9.62], [-3.86, 3.85, 9.72], [-3.85, 3.85, 12.41], [-1.93, 1.93, 12.41], [-1.93, 1.93, 15.14], [-3.85, 3.85, 15.14], [-3.85, 3.85, 17.86], [-1.93, 1.93, 17.86], [-1.83, 1.94, 20.55], [-3.86, 3.86, 20.55], [0.0, 7.71, 23.16], [-1.89, 1.96, 23.29], [-0.15, 6.58, 46.88], [-1.86, 7.89, 46.71], [-3.99, 4.91, 45.83], [-0.86, 6.08, 44.9], [-2.64, 7.74, 44.71], [0.73, 6.69, 43.26], [-1.04, 8.18, 43.0], [-3.1, 5.35, 42.1], [0.03, 6.4, 41.16], [-1.69, 7.97, 40.83], [-4.74, 6.97, 39.64], [-0.03, 8.52, 39.31], [-2.04, 5.7, 38.38], [1.09, 6.75, 37.45], [-0.63, 8.32, 37.12], [-3.68, 7.33, 35.92], [-4.11, 5.02, 35.6], [-0.98, 6.06, 34.67], [-4.27, 7.11, 33.74], [0.43, 8.68, 33.4], [-2.62, 7.68, 32.21], [-3.05, 5.37, 31.88], [0.06, 6.36, 30.97], [-3.27, 7.43, 30.02], [-3.78, 5.14, 29.8], [-1.77, 8.02, 28.38], [-2.15, 5.6, 28.11], [0.98, 6.56, 27.25], [-2.55, 7.68, 26.39], [-3.18, 5.63, 26.17], [-5.29, 2.73, 46.88], [-7.0, 4.03, 46.71], [2.44, 4.91, 45.83], [-2.15, 9.94, 44.9], [3.78, 7.74, 44.71], [-4.41, 2.83, 43.26], [-6.18, 4.33, 43.0], [-4.38, 9.2, 42.1], [-1.26, 10.25, 41.16], [-6.83, 4.11, 40.83], [1.68, 6.97, 39.64], [-5.17, 4.67, 39.31], [-3.32, 9.56, 38.38], [-4.05, 2.9, 37.45], [-5.77, 4.47, 37.12], [2.74, 7.33, 35.92], [2.31, 5.02, 35.6], [-2.26, 9.91, 34.67], [2.15, 7.11, 33.74], [-4.71, 4.82, 33.4], [3.8, 7.68, 32.21], [-4.34, 9.23, 31.88], [-1.25, 10.25, 30.96], [3.13, 7.45, 30.04], [-5.1, 9.06, 29.8], [-6.95, 4.16, 28.22], [-3.47, 9.57, 28.17], [-4.2, 2.88, 27.22], [-3.81, 11.51, 26.02], [-4.4, 9.29, 26.18], [1.13, 2.73, 46.88], [-0.57, 4.03, 46.71], [1.15, 8.77, 45.83], [0.42, 2.23, 44.9], [-1.36, 3.89, 44.71], [-5.7, 6.69, 43.26], [0.24, 4.33, 43.0], [-1.81, 1.5, 42.1], [-6.4, 6.4, 41.16], [-0.41, 4.11, 40.83], [-3.46, 3.12, 39.64], [1.25, 4.67, 39.31], [-0.75, 1.85, 38.38], [-5.34, 6.75, 37.45], [0.65, 4.47, 37.12], [-2.4, 3.47, 35.92], [1.03, 8.87, 35.6], [0.31, 2.2, 34.67], [-2.99, 3.25, 33.74], [1.71, 4.82, 33.4], [-1.34, 3.83, 32.21], [-1.77, 1.52, 31.88], [-6.37, 6.35, 30.96], [-2.0, 3.56, 30.05], [-2.51, 1.33, 29.82], [-0.45, 4.13, 28.23], [-0.93, 1.78, 28.14], [-5.46, 6.67, 27.33], [-0.96, 3.68, 26.09], [-1.98, 1.65, 26.19]], "relaxed_positions_A": [[-3.85, 7.71, 7.09], [-1.92, 5.77, 6.88], [-1.93, 5.78, 9.62], [-3.86, 7.71, 9.72], [-3.85, 7.71, 12.41], [-1.93, 5.78, 12.41], [-1.93, 5.78, 15.14], [-3.85, 7.71, 15.14], [-3.85, 7.71, 17.86], [-1.93, 5.78, 17.86], [-1.87, 5.74, 20.57], [-3.85, 7.68, 20.53], [-3.89, 3.82, 23.09], [-1.92, 5.82, 23.34], [-3.85, 11.56, 7.09], [-1.92, 9.63, 6.88], [-1.93, 9.64, 9.62], [3.85, 7.71, 9.72], [-3.85, 11.56, 12.41], [-1.93, 9.64, 12.41], [-1.93, 9.64, 15.14], [-3.85, 11.56, 15.14], [-3.85, 11.56, 17.86], [-1.93, 9.64, 17.86], [-1.97, 9.67, 20.62], [3.85, 7.69, 20.65], [-3.84, 7.76, 23.04], [-1.92, 9.61, 23.43], [0.01, 3.85, 7.09], [-5.78, 5.77, 6.88], [-5.78, 5.78, 9.62], [-0.0, 3.85, 9.72], [0.0, 3.85, 12.41], [-5.78, 5.78, 12.41], [-5.78, 5.78, 15.14], [0.0, 3.85, 15.14], [0.0, 3.85, 17.86], [-5.78, 5.78, 17.86], [-5.86, 5.78, 20.67], [0.02, 3.87, 20.58], [-7.39, 3.96, 24.02], [-5.64, 5.83, 23.54], [0.01, 7.71, 7.09], [1.93, 5.77, 6.88], [1.93, 5.78, 9.62], [-0.0, 7.71, 9.72], [0.0, 7.71, 12.41], [1.93, 5.78, 12.41], [1.93, 5.78, 15.14], [0.0, 7.71, 15.14], [0.0, 7.71, 17.86], [1.93, 5.78, 17.86], [1.92, 5.78, 20.62], [0.0, 7.74, 20.58], [-0.14, 4.0, 24.28], [1.85, 5.75, 23.46], [-3.85, 3.85, 7.09], [-1.92, 1.92, 6.88], [-1.93, 1.93, 9.62], [-3.86, 3.85, 9.72], [-3.85, 3.85, 12.41], [-1.93, 1.93, 12.41], [-1.93, 1.93, 15.14], [-3.85, 3.85, 15.14], [-3.85, 3.85, 17.86], [-1.93, 1.93, 17.86], [-1.83, 1.94, 20.54], [-3.86, 3.86, 20.55], [0.0, 7.7, 23.16], [-1.89, 1.96, 23.3], [-0.17, 6.57, 46.9], [-1.87, 7.88, 46.73], [-4.0, 4.9, 45.85], [-0.88, 6.08, 44.92], [-2.66, 7.74, 44.73], [0.71, 6.68, 43.28], [-1.06, 8.17, 43.02], [-3.12, 5.34, 42.11], [0.01, 6.39, 41.18], [-1.71, 7.96, 40.85], [-4.76, 6.97, 39.66], [-0.05, 8.51, 39.33], [-2.06, 5.69, 38.4], [1.07, 6.75, 37.47], [-0.65, 8.31, 37.14], [-3.7, 7.32, 35.94], [-4.13, 5.01, 35.61], [-1.0, 6.05, 34.68], [-4.29, 7.1, 33.75], [0.41, 8.67, 33.42], [-2.64, 7.67, 32.23], [-3.07, 5.36, 31.9], [0.05, 6.36, 31.0], [-3.28, 7.42, 30.03], [-3.79, 5.14, 29.82], [-1.79, 8.01, 28.37], [-2.17, 5.6, 28.12], [0.97, 6.56, 27.26], [-2.54, 7.67, 26.38], [-3.2, 5.62, 26.17], [-5.31, 2.72, 46.9], [-7.01, 4.02, 46.73], [2.42, 4.9, 45.85], [-2.17, 9.93, 44.92], [3.77, 7.74, 44.73], [-4.43, 2.83, 43.28], [-6.2, 4.32, 43.02], [-4.4, 9.2, 42.11], [-1.27, 10.25, 41.18], [-6.85, 4.11, 40.85], [1.66, 6.97, 39.66], [-5.19, 4.66, 39.33], [-3.34, 9.55, 38.4], [-4.07, 2.89, 37.47], [-5.79, 4.46, 37.14], [2.72, 7.32, 35.94], [2.3, 5.01, 35.61], [-2.28, 9.9, 34.68], [2.13, 7.1, 33.75], [-4.73, 4.81, 33.42], [3.79, 7.67, 32.23], [-4.35, 9.22, 31.9], [-1.26, 10.24, 30.98], [3.14, 7.45, 30.05], [-5.1, 9.06, 29.82], [-6.97, 4.16, 28.23], [-3.48, 9.56, 28.18], [-4.2, 2.87, 27.26], [-3.81, 11.51, 26.03], [-4.41, 9.29, 26.18], [1.11, 2.72, 46.9], [-0.59, 4.02, 46.73], [1.14, 8.76, 45.85], [0.4, 2.22, 44.92], [-1.37, 3.88, 44.73], [-5.71, 6.68, 43.28], [0.23, 4.32, 43.02], [-1.83, 1.49, 42.11], [-6.41, 6.39, 41.18], [-0.42, 4.11, 40.85], [-3.48, 3.11, 39.66], [1.23, 4.66, 39.33], [-0.77, 1.84, 38.4], [-5.35, 6.75, 37.47], [0.64, 4.46, 37.14], [-2.41, 3.47, 35.94], [1.01, 8.87, 35.61], [0.29, 2.19, 34.68], [-3.01, 3.24, 33.75], [1.7, 4.81, 33.42], [-1.35, 3.82, 32.23], [-1.78, 1.51, 31.9], [-6.37, 6.35, 30.99], [-2.01, 3.56, 30.08], [-2.51, 1.34, 29.84], [-0.47, 4.14, 28.23], [-0.93, 1.78, 28.16], [-5.47, 6.69, 27.34], [-0.97, 3.68, 26.09], [-1.97, 1.64, 26.2]], "largest_force_eV_per_A": 0.075}, "notes_on_the_results": {"warnings": ["The comparison with measurements had no search of the whole zone, and took every spin–orbit shift from r²SCAN, so it doesn't test how the edges of Bi₂O₂Se are found here."]}, "run_times": ["structure search with the learned potential PET-MAD and D3 (160 atoms): 279 s on 16 vCPUs (AMD EPYC).", "r²SCAN+rVV10 potentials and edges of a bulk crystal in our DFT code, 2 runs (2 to 5 atoms): 5 s each on 16 vCPUs (AMD EPYC).", "HSE06 band edges of a bulk crystal in our DFT code, 2 runs (2 to 5 atoms): 6 s each on 16 vCPUs (AMD EPYC).", "r²SCAN+rVV10 relaxation of a slab in our DFT code, 3 runs (70 to 160 atoms): 71 to 510 s each on 16 vCPUs (Intel Xeon).", "r²SCAN+rVV10 single point of a slab in our DFT code, 3 runs (70 to 160 atoms): 125 to 733 s each on 16 vCPUs (Intel Xeon).", "HSE06 band edges of MgSe, at listed points and over the zone, in our DFT code (2 atoms): 5 s on 16 vCPUs (AMD EPYC).", "HSE06 band edges of Bi₂O₂Se, at listed points and over the zone, in our DFT code (5 atoms): 14 s on 16 vCPUs (AMD EPYC).", "HSE06 band edges of Bi₂O₂Se over the zone, without and with spin–orbit coupling, each started from r²SCAN, in our DFT code (5 atoms): 34 s on 16 vCPUs (Intel Xeon)."]}